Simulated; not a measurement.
{"material": "amorphous Ge₁₉Sb₅Te₆₆.₉Se₉.₁", "family": "chalcogenide glasses", "design": {"Ge": 19, "As": 0, "Sb": 5, "Si": 0, "Ga": 0, "chalcogens": {"Te": 88, "Se": 12}}, "nominal_atomic_percent": {"Ge": 19, "Sb": 5, "Te": 66.88, "Se": 9.12}, "method": "One small cell of this glass, which a learned potential quenched from the melt. r²SCAN-D3 in the DFT code relaxed the atoms without spin, in a cell whose volume the potential had set, and HSE06 was run on the result. A gap lies between a cell's highest filled and lowest empty levels at Γ. The gap without tail states leaves about four orbitals per hundred atoms out of each band. The formation energy is from the elements' crystals, with no correction. The quench is many orders of magnitude faster than any real melt's, and the glass has no hydrogen or pores, so a deposited film may be denser or lighter. This composition may crystallise or unmix when it is really melted. In tests r²SCAN-D3 lowered the potential's resting cells by 20 to 75 meV/atom, so the potential's structures are approximate.", "check_against_measurements": "None of these values has been checked against measurements.", "atoms_in_the_cell": {"Ge": 15, "Sb": 4, "Se": 7, "Te": 53}, "shows_crystalline_order": false, "formation_energy_ev_per_atom": 0.027, "r2scan_gap_ev": 0.65, "r2scan_gap_without_tail_states_ev": 1.07, "hse06_gap_ev": 0.923, "hse06_gap_without_tail_states_ev": 1.434, "relaxation": {"converged": true, "steps": 25, "energy_change_ev": -4.138, "largest_force_left_ev_per_angstrom": 0.036}, "structure_from_the_learned_potential": {"cubic_cell_side_angstrom": 14.042, "positions_angstrom": {"Ge": [[11.19, 0.883, 2.898], [13.173, 10.889, 9.266], [10.465, 8.4, 7.411], [11.258, 1.881, 9.491], [10.802, 5.287, 1.132], [5.688, 13.016, 12.945], [12.494, 4.595, 11.545], [4.308, 2.315, 12.191], [13.007, 8.24, 6.794], [7.597, 6.774, 5.729], [3.389, 9.082, 12.277], [13.578, 7.561, 2.906], [0.107, 9.346, 12.933], [8.227, 8.914, 8.544], [6.371, 10.775, 11.574]], "Sb": [[7.635, 5.682, 10.168], [1.358, 3.904, 3.663], [5.472, 10.735, 1.595], [11.589, 1.774, 0.348]], "Se": [[4.412, 9.983, 10.325], [3.797, 0.012, 11.874], [5.286, 13.292, 1.253], [9.434, 6.768, 13.891], [6.621, 7.116, 7.995], [9.541, 3.31, 1.334], [9.278, 8.416, 5.287]], "Te": [[9.493, 11.65, 3.78], [0.31, 13.195, 9.566], [4.188, 3.353, 9.725], [12.008, 13.865, 10.92], [0.825, 9.14, 8.427], [7.561, 12.515, 9.903], [13.142, 4.905, 0.011], [12.61, 9.001, 0.95], [8.623, 4.388, 5.645], [1.404, 7.366, 11.869], [3.327, 13.695, 8.111], [13.647, 9.528, 4.639], [12.113, 10.284, 11.588], [11.64, 5.893, 3.549], [2.319, 6.012, 7.23], [2.742, 10.454, 2.814], [5.155, 7.763, 13.698], [4.222, 0.556, 4.446], [5.061, 5.954, 11.525], [6.469, 10.911, 4.259], [7.085, 11.079, 7.607], [9.916, 13.57, 13.769], [3.24, 3.832, 5.804], [13.403, 2.804, 8.238], [13.776, 5.766, 6.289], [6.876, 3.073, 9.084], [2.032, 11.064, 13.379], [3.896, 10.254, 5.273], [10.41, 5.684, 8.242], [2.329, 3.473, 13.47], [12.1, 2.4, 4.831], [3.094, 2.41, 1.895], [12.077, 6.8, 10.224], [1.912, 6.471, 2.618], [6.784, 3.118, 3.966], [9.456, 1.164, 7.758], [7.711, 0.729, 12.338], [0.613, 3.423, 10.611], [6.422, 2.884, 13.634], [1.872, 13.842, 5.725], [0.783, 13.957, 2.453], [8.702, 0.221, 3.511], [10.198, 3.354, 11.403], [12.378, 12.591, 3.16], [8.73, 8.284, 1.797], [6.114, 5.18, 2.235], [11.137, 11.114, 7.639], [5.528, 7.096, 4.146], [11.687, 0.103, 6.439], [5.697, 0.436, 6.825], [8.305, 8.825, 11.138], [8.339, 10.61, 0.356], [14.014, 0.008, 13.868]]}}, "structure_relaxed_by_dft": {"cubic_cell_side_angstrom": 14.042, "positions_angstrom": {"Ge": [[11.173, 0.867, 2.851], [13.443, 10.857, 9.282], [10.779, 8.551, 7.532], [11.399, 1.512, 9.64], [10.814, 5.266, 0.984], [5.798, 13.281, 13.417], [12.649, 4.443, 11.492], [4.574, 2.889, 11.988], [13.26, 8.112, 6.889], [7.864, 6.99, 5.789], [3.355, 9.016, 12.301], [13.605, 7.585, 2.763], [0.119, 9.381, 12.984], [8.569, 8.925, 8.754], [6.091, 10.675, 11.482]], "Sb": [[8.481, 5.177, 9.878], [1.06, 3.98, 3.054], [4.981, 11.221, 1.82], [11.678, 1.705, 0.356]], "Se": [[4.377, 9.387, 10.166], [4.31, 0.546, 11.914], [5.128, 13.79, 1.747], [9.704, 6.929, 13.747], [7.008, 7.159, 8.09], [9.48, 3.374, 1.195], [9.587, 8.622, 5.409]], "Te": [[8.923, 11.675, 3.739], [0.609, 13.078, 9.71], [4.421, 3.897, 9.554], [12.25, 13.559, 11.151], [1.102, 9.114, 8.406], [6.733, 12.463, 9.424], [13.204, 4.965, 13.993], [12.684, 9.345, 1.053], [8.717, 4.553, 5.389], [1.423, 7.291, 12.202], [4.104, 12.204, 8.307], [13.419, 9.443, 4.626], [12.207, 10.065, 11.458], [11.677, 5.912, 3.364], [2.718, 6.06, 6.363], [2.188, 10.564, 2.08], [5.292, 8.234, 13.889], [3.1, 0.082, 4.832], [5.577, 6.366, 11.832], [5.342, 10.929, 4.626], [7.754, 10.956, 7.307], [10.038, 13.566, 13.549], [2.629, 3.389, 5.493], [13.326, 2.557, 8.284], [14.02, 5.669, 6.408], [6.947, 2.989, 8.862], [2.084, 11.219, 13.155], [2.728, 9.946, 4.944], [10.572, 5.396, 7.953], [2.541, 4.023, 13.247], [11.726, 2.472, 4.851], [3.005, 2.577, 1.518], [12.061, 6.565, 10.132], [1.96, 6.616, 2.492], [5.96, 3.753, 5.39], [9.523, 0.802, 8.052], [7.815, 0.777, 12.517], [0.652, 3.032, 10.655], [6.698, 4.083, 13.013], [1.641, 12.296, 6.255], [0.687, 0.371, 2.447], [8.601, 0.241, 3.099], [10.315, 3.158, 11.418], [12.631, 12.795, 3.406], [8.202, 7.748, 1.659], [5.776, 5.007, 2.929], [11.309, 11.211, 7.84], [5.86, 7.55, 4.092], [11.445, 14.024, 6.167], [4.993, 0.418, 6.924], [8.469, 9.44, 11.246], [8.643, 10.457, 1.145], [13.957, 13.902, 13.816]]}}, "run_times": ["a learned potential's quench at 0.5 K/ps in LAMMPS, 4 melts to a run, 4 runs (399 to 401 atoms): 7,487 to 7,600 s each on 4 vCPUs (AMD EPYC).", "a learned potential's quench of 6 small cells in LAMMPS (79 atoms): 313 s on 4 vCPUs (AMD EPYC).", "r²SCAN-D3 relaxation, 6 runs (79 to 80 atoms): 140 to 1,309 s each on 16 vCPUs (AMD EPYC, Intel Xeon).", "r²SCAN-D3 single point, 6 runs (79 to 80 atoms): 14 to 25 s each on 16 vCPUs (AMD EPYC, Intel Xeon).", "HSE06 single point, 6 runs (79 to 80 atoms): 35 to 90 s each on 16 vCPUs (AMD EPYC, Intel Xeon)."]}